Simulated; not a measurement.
{"material": "Fm-3m Ni(111) on Pmc2₁ AlInN₂(010) [wurtzite (10-10)]", "family": "metals on semiconductors and insulators", "design": {"substrate": "AlInN2", "film": "Ni", "fit": 1}, "method": "One abrupt interface between two stoichiometric slabs in vacuum, at 0 K, with the film strained to the substrate. Indices are on the axes of each space group's standard setting. Each crystal was relaxed beforehand in r²SCAN+rVV10 in VASP. The learned potential PET-MAD ranked its faces and endings, and with D3 chose the arrangement, and but for magnetic metals and some other magnets set the film's thinning and inner displacements and each slab's far face, which DFT holds as they are. r²SCAN+rVV10 in our DFT code (PAW, 480 eV, dipole correction) relaxed up to 6 Å on each side of the interface, and the same atoms of each slab alone, for up to three pairs of endings. The values are those of the pair with the highest work of separation less the cost of its two cuts, which is the potential's less what the bare slabs gain in DFT. Band edges are those of the unstrained bulk crystals in HSE06, plus any spin–orbit shift from r²SCAN in VASP, lined up by the atoms' potentials in each slab's middle, and followed to the interface along any field there.", "check_against_measurements": {"summary": "The barriers were compared with published measurements on 249 pairs, whatever face was measured and with a pair's two barriers related by its measured gap, and were 0.45 eV off for electrons and 0.53 for holes (root mean square), with the largest misses on wide gaps. Their differences between two substrates under one metal beat predicting none, though for electrons only narrowly without the gaps of over 5 eV, but those between two metals on one substrate didn't: they were 0.44 eV off against 0.38, though 70% of those measured at 0.2 eV or more had the right sign. The works were compared with those of 62 pairs, mostly from liquid drops on ceramics or glass and then raised by 28% (the median by which the solid metals' calculated surface energies exceed their liquids' measured surface tensions), and were 0.76 J/m² too high on average, most of all on nitrides, SiC and diamond, and their differences were worse than predicting none (1.04 against 0.54 J/m²). The dipole is unchecked. Where two metals' barriers were calculated to differ by 0.65 eV or more, the measured difference was typically a third of that, so a ranking of metals is the calculation's, and may not hold in real contacts. The 25 electron barriers that were calculated at 0.6 eV or less, with 1.5 eV or more for holes, were 0.5 eV too low on average. About a fifth of the library was added after this comparison: most of its magnets, ordered alloys and semimetals, every crystal of over 24 atoms, and those with Pr, Nd or a noble gas. Eleven electron barriers with those metals, seven of them Cr's, were then 0.77 eV off, or 0.43 without Cr on BN, which was 2.2 eV too low. Three more were stopped unfinished.", "properties": {"electron barrier": {"bar": "missed, with an error in a change of substrate of 0.63 eV, against a bar of 0.40 and 1.31 for predicting no change", "least_change_taken_as_resolved": "0.65 eV"}, "hole barrier": {"bar": "missed, with an error in a change of substrate of 0.80 eV, against a bar of 0.40 and 1.71 for predicting no change", "least_change_taken_as_resolved": "0.8 eV"}}, "failed": {"a barrier's change between two metals on one substrate": "an error of 0.44 eV, against a bar of 0.40 and 0.38 for predicting no change", "work of separation": "an error in a change of 1.04 J/m², against a bar of 0.45 and 0.54 for predicting no change"}}, "known_limit": "Against measurements of liquid metals on crystals with a gap, this method's works of separation did worse than predicting no change. They are those of ideal, clean faces, and can be many times the measured ones, above all on diamond, SiC and nitrides.", "warnings": ["Under this face, AlInN₂'s ordered cell has planes with unlike shares of In and Al, where a random alloy's are alike. So its bare levels and the values belong to this ordering and ending, and needn't be the alloy's.", "AlInN₂ is a small ordered cell, which stands for a crystal whose mixed atoms are usually disordered. Its gap and band edges may differ from a random one's by a few tenths of an eV.", "Nothing tests how far the two crystals would react in time, or whether this interface could be grown. Other faces, endings or oxygen contents can give very different values."], "substrate": {"formula": "AlInN2", "space_group": "Pmc2_1", "lattice_lengths_A": [3.288, 5.762, 5.368], "face": "(010)", "cells_in_the_ending": 1, "outer_planes_before_relaxing": "InN, AlN at 1.0 Å, AlN at 2.7 Å", "on_the_relaxed_bare_face": "each element's outermost atom lies at a depth of 0.0 Å for N, 0.1 Å for In and 0.8 Å for Al", "hse06_gap_eV": 2.51, "r2scan_rvv10_gap_without_spin_orbit_coupling_eV": 1.75, "spin_orbit_coupling_included": true, "bare_ionisation_energy_eV": 6.04, "bare_electron_affinity_eV": 3.52}, "film": {"formula": "Ni", "space_group": "Fm-3m", "lattice_lengths_A": [3.469, 3.469, 3.469], "face": "(111)", "cells_in_the_ending": 1, "outer_planes_before_relaxing": "Ni, Ni at 2.0 Å", "note": "The lattice lengths are the unstrained crystal's, and the bare levels the strained film's.", "bare_work_function_eV": 5.05}, "fit": "7 cells of Ni(111) on 2 of AlInN₂(010), with [2-31] along [10-1], in 35.3 Å² and 106 atoms; the film is strained by +1.3% and −4.5% in the plane and +1.7% along its normal", "values": {"electron_barrier_eV": 0.79, "hole_barrier_eV": 1.73, "work_of_separation_J_per_m2": 2.61, "shortest_distance_across_A": 1.96, "interface_dipole_eV": 0.74}, "standard_errors": {}, "definitions": {"electron_barrier_eV": "The substrate's conduction edge less the Fermi level.", "hole_barrier_eV": "The Fermi level less the substrate's valence edge.", "work_of_separation_J_per_m2": "The energy to part the interface into two relaxed slabs, with the film still strained.", "shortest_distance_across_A": "The shortest distance between an atom of the substrate and one of the film.", "interface_dipole_eV": "How far joining raises the film's levels against the substrate's, from where a common vacuum level puts them."}, "search": ["the learned potential PET-MAD, with D3's dispersion, relaxed 32 placings, and has a work of separation of 2.67 J/m² for this one", "AlInN₂ ends, before relaxing and in one cell of its face, in InN, AlN at 1.0 Å, AlN at 2.7 Å", "AlInN₂'s indices are on its ordered cell's axes, and its (010) is the (10-10) face of its parent wurtzite", "in the search, ferromagnetic Ni kept its bulk's structure throughout"], "other_endings": [], "bonding": "shortest distance across 1.96 Å (Ni–N, the film's atom first); contacts within 1.17 times their covalent radii and 0.7 Å of both atoms' shortest: Ni–N 5.7 per nm² at 1.96–2.15 Å, Ni–In 14.2 per nm² at 2.50–2.78 Å, Ni–Al 2.8 per nm² at 2.84 Å", "structure": {"cell_A": [[3.288, 5.368, 0.0], [-3.288, 5.368, 0.0], [0.0, 0.0, 48.0]], "symbols": "In N Al N N Al N In In N Al N N Al N In In N Al N N Al N In In N Al N N Al N In In N Al N N Al N In In N Al N N Al N In In N Al N N Al N In In N Al N N Al N In Ni Ni Ni Ni Ni Ni Ni Ni Ni Ni Ni Ni Ni Ni Ni Ni Ni Ni Ni Ni Ni Ni Ni Ni Ni Ni Ni Ni Ni Ni Ni Ni Ni Ni Ni Ni Ni Ni Ni Ni Ni Ni", "substrate_atoms": 64, "positions_from_the_learned_potential_A": [[-0.0, 5.17, 7.61], [-0.0, 3.13, 7.45], [-1.64, 8.03, 8.24], [-1.65, 6.15, 8.48], [1.64, 3.48, 10.0], [1.64, 5.35, 10.22], [-0.0, 0.51, 11.03], [-0.0, 2.69, 11.1], [-0.0, 5.36, 13.13], [0.0, 3.18, 13.21], [-1.64, 8.04, 14.07], [-1.64, 6.16, 14.22], [1.64, 3.48, 15.77], [1.64, 5.36, 15.92], [0.0, 0.5, 16.78], [-0.0, 2.68, 16.86], [-0.0, 5.36, 18.89], [0.0, 3.18, 18.97], [-1.64, 8.04, 19.83], [-1.64, 6.16, 19.99], [1.64, 3.48, 21.53], [1.64, 5.36, 21.68], [0.0, 0.5, 22.54], [-0.0, 2.68, 22.62], [-0.0, 5.38, 24.67], [0.0, 3.19, 24.69], [-1.63, 8.06, 25.51], [-1.63, 6.19, 25.83], [1.64, 3.56, 27.13], [1.63, 5.39, 27.53], [-0.02, 0.45, 28.45], [0.05, 2.66, 28.18], [-0.0, 10.54, 7.61], [-0.0, 8.5, 7.45], [1.64, 8.03, 8.24], [1.64, 6.15, 8.48], [-1.65, 3.48, 10.0], [-1.64, 5.35, 10.22], [-0.0, 5.88, 11.03], [-0.0, 8.06, 11.1], [0.0, 10.73, 13.13], [-0.0, 8.55, 13.21], [1.64, 8.04, 14.07], [1.64, 6.16, 14.22], [-1.64, 3.48, 15.77], [-1.64, 5.36, 15.92], [0.0, 5.87, 16.78], [-0.0, 8.05, 16.86], [0.0, 10.73, 18.89], [-0.0, 8.55, 18.97], [1.64, 8.04, 19.83], [1.64, 6.16, 19.99], [-1.64, 3.48, 21.53], [-1.64, 5.36, 21.68], [0.0, 5.87, 22.54], [-0.0, 8.05, 22.62], [0.0, 0.02, 24.68], [0.01, 8.57, 24.69], [-1.64, 2.7, 25.52], [1.63, 6.2, 25.81], [-1.61, 3.54, 27.18], [-1.62, 5.37, 27.56], [0.02, 5.87, 28.56], [-0.02, 8.16, 28.21], [0.25, 5.95, 40.55], [1.66, 6.21, 38.51], [1.19, 4.93, 36.47], [0.25, 5.95, 34.43], [1.66, 6.21, 32.4], [1.19, 4.93, 30.36], [-1.16, 2.12, 40.55], [0.25, 2.37, 38.51], [-0.22, 1.09, 36.47], [-1.16, 2.12, 34.43], [0.25, 2.37, 32.4], [-0.22, 1.09, 30.36], [-0.22, 8.25, 40.55], [1.19, 8.51, 38.51], [0.72, 7.23, 36.47], [-0.22, 8.25, 34.43], [1.19, 8.51, 32.4], [0.72, 7.23, 30.36], [-1.63, 4.42, 40.55], [-0.22, 4.67, 38.51], [-0.69, 3.39, 36.47], [-1.63, 4.42, 34.43], [-0.22, 4.67, 32.4], [-0.69, 3.39, 30.36], [2.6, 5.18, 40.55], [-2.57, 5.44, 38.51], [0.25, 9.53, 36.47], [2.6, 5.18, 34.43], [-2.57, 5.44, 32.4], [0.25, 9.53, 30.36], [-2.1, 6.72, 40.55], [-0.69, 6.97, 38.51], [-1.16, 5.69, 36.47], [-2.1, 6.72, 34.43], [-0.69, 6.97, 32.4], [-1.16, 5.69, 30.36], [0.72, 3.65, 40.55], [2.13, 3.9, 38.51], [-1.63, 7.99, 36.47], [0.72, 3.65, 34.43], [2.13, 3.9, 32.4], [-1.63, 7.99, 30.36]], "relaxed_positions_A": [[-0.0, 5.17, 7.61], [-0.0, 3.13, 7.45], [-1.64, 8.03, 8.24], [-1.65, 6.15, 8.48], [1.64, 3.48, 10.0], [1.64, 5.35, 10.22], [-0.0, 0.51, 11.03], [-0.0, 2.69, 11.1], [0.0, 5.36, 13.13], [0.0, 3.18, 13.21], [-1.64, 8.04, 14.07], [-1.64, 6.16, 14.22], [1.64, 3.48, 15.77], [1.64, 5.36, 15.92], [0.0, 0.5, 16.78], [0.0, 2.68, 16.86], [0.0, 5.36, 18.89], [0.0, 3.18, 18.97], [-1.64, 8.04, 19.83], [-1.64, 6.16, 19.99], [1.64, 3.48, 21.53], [1.64, 5.36, 21.68], [0.0, 0.5, 22.54], [0.0, 2.68, 22.62], [-0.0, 5.38, 24.66], [-0.0, 3.2, 24.7], [-1.64, 8.07, 25.53], [-1.62, 6.21, 25.78], [1.65, 3.58, 27.16], [1.64, 5.43, 27.48], [-0.01, 0.59, 28.3], [0.03, 2.8, 28.28], [-0.0, 10.54, 7.61], [-0.0, 8.5, 7.45], [1.64, 8.03, 8.24], [1.64, 6.15, 8.48], [-1.65, 3.48, 10.0], [-1.64, 5.35, 10.22], [-0.0, 5.88, 11.03], [-0.0, 8.06, 11.1], [0.0, 10.73, 13.13], [0.0, 8.55, 13.21], [1.64, 8.04, 14.07], [1.64, 6.16, 14.22], [-1.64, 3.48, 15.77], [-1.64, 5.36, 15.92], [0.0, 5.87, 16.78], [0.0, 8.05, 16.86], [0.0, 10.73, 18.89], [0.0, 8.55, 18.97], [1.64, 8.04, 19.83], [1.64, 6.16, 19.99], [-1.64, 3.48, 21.53], [-1.64, 5.36, 21.68], [0.0, 5.87, 22.54], [0.0, 8.05, 22.62], [-0.0, 0.03, 24.68], [0.0, 8.59, 24.69], [-1.65, 2.71, 25.55], [1.62, 6.21, 25.76], [-1.64, 3.56, 27.2], [-1.65, 5.42, 27.5], [0.02, 5.88, 28.52], [-0.02, 8.2, 28.3], [0.32, 6.0, 40.56], [1.73, 6.25, 38.53], [1.26, 4.98, 36.49], [0.29, 5.97, 34.47], [1.69, 6.18, 32.41], [1.1, 4.84, 30.3], [-1.09, 2.16, 40.56], [0.32, 2.42, 38.53], [-0.15, 1.14, 36.49], [-1.13, 2.13, 34.47], [0.25, 2.33, 32.48], [-0.2, 0.97, 30.21], [-0.15, 8.3, 40.56], [1.26, 8.55, 38.53], [0.79, 7.28, 36.49], [-0.2, 8.27, 34.48], [1.15, 8.47, 32.49], [0.69, 7.13, 30.47], [-1.56, 4.46, 40.56], [-0.15, 4.72, 38.53], [-0.62, 3.44, 36.49], [-1.6, 4.43, 34.46], [-0.21, 4.66, 32.45], [-0.77, 3.29, 30.6], [2.67, 5.23, 40.56], [-2.5, 5.49, 38.53], [0.32, 9.58, 36.49], [2.63, 5.2, 34.45], [-2.54, 5.43, 32.4], [0.21, 9.47, 30.53], [-2.03, 6.77, 40.56], [-0.62, 7.02, 38.53], [-1.09, 5.74, 36.49], [-2.07, 6.73, 34.47], [-0.7, 6.95, 32.47], [-1.16, 5.62, 30.29], [0.79, 3.7, 40.56], [2.2, 3.95, 38.53], [-1.56, 8.04, 36.49], [0.75, 3.67, 34.47], [2.1, 3.9, 32.45], [-1.69, 7.94, 30.52]], "largest_force_eV_per_A": 0.043}, "run_times": ["structure search with the learned potential PET-MAD and D3 (106 atoms): 133 s on 16 vCPUs (Intel Xeon).", "r²SCAN+rVV10 potentials and edges of a bulk crystal in our DFT code (8 atoms): 5 s on 16 vCPUs (AMD EPYC).", "HSE06 band edges of a bulk crystal in our DFT code (8 atoms): 9 s on 16 vCPUs (AMD EPYC).", "r²SCAN+rVV10 relaxation of a slab in our DFT code, 3 runs (42 to 106 atoms): 72 to 1,469 s each on 16 vCPUs (AMD EPYC).", "r²SCAN+rVV10 single point of a slab in our DFT code (106 atoms): 317 s on 60 vCPUs (AMD EPYC).", "r²SCAN+rVV10 single point of a slab in our DFT code, 2 runs (42 to 64 atoms): 93 to 166 s each on 16 vCPUs (AMD EPYC, Intel Xeon)."]}